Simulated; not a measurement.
{"series": "Diffusion of Mg along the Σ5 (001) twist boundary of metals", "what_changes": "the host", "about": "These values are gathered from the members' own records, and the series may have further members that aren't given here. A pair of members is compared in the methods that have both. The methods disagree on it if two put it in opposite orders, each by more than any stated margin, and it's otherwise too close to tell if one is within that margin. Signs are counted likewise. A percentage is null where the mean size is within the margin. Agreement between methods doesn't show that they're right.", "quantities": [{"quantity": "activation energy in the easiest direction, in eV", "methods_and_checks": ["r²SCAN forms and saddles in the DFT code, from a learned potential's search, with the other methods as single points on those structures, scaled to their own lattices. They're at 0 K, with one defect in a small periodic cell. Each activation energy counts from the lowest state in its own cell, so a boundary that binds the mover can have a higher one than the crystal and still carry more. H, B, C, N and O were made to travel only as interstitials. This sort missed its lab check, of activation energies in metals. Differences between guests in one metal were off by 0.41 eV, or 148% of their measured size. Differences between metals' self-diffusion were off by 0.50 eV, or 54% of their measured size. Most guests' measurements are of the triple product, which includes segregation, and were compared with the route's top over the guest in the perfect crystal. The median of three of our higher-energy boundaries stood for a polycrystal. Each was taken in its easiest direction, though a real polycrystal needs the harder ones too."], "members": [{"member": "Al (fcc)", "note": "For Mg in place of Al, with one Al vacancy, at the boundary: at its highest point along [-130] the two sides have sheared by 0.4 Å, which one defect couldn't do to a wide boundary, so that barrier may depend on the cell's width. For Mg as an interstitial, or on a site beside an interstitial Al atom, at the boundary: at its highest point in either direction the two sides have sheared by 0.4 Å, which one defect couldn't do to a wide boundary, so that barrier may depend on the cell's width.", "r²SCAN": 1.0, "PBEsol": 0.91, "RPBE": 0.85}, {"member": "Cu (fcc)", "note": "For Mg in place of Cu, with one Cu vacancy, at the boundary: at its highest point in either direction the two sides have sheared by 0.4 Å, which one defect couldn't do to a wide boundary, so that barrier may depend on the cell's width. For Mg in place of Cu, with one Cu vacancy, at the boundary: its highest hop along [310] moves 4 atoms at once, by 6.6 Å in all, in a cell only 8.0 Å wide, so its barrier may depend on that width. ", "r²SCAN": 0.84, "PBEsol": 0.88, "RPBE": 0.72}, {"member": "Mo (bcc)", "r²SCAN": 2.65, "PBEsol": 2.67, "RPBE": 2.5}, {"member": "Rh (fcc)", "r²SCAN": 2.02, "PBEsol": 2.13, "RPBE": 1.85}, {"member": "Ir (fcc)", "r²SCAN": 2.89, "PBEsol": 2.99, "RPBE": 2.69}], "agreement": {"margin": 0.05, "all methods": {"on_each_member's_sign": {"agree": 5, "disagree": 0}, "on_each_pair's_order": {"agree": 9, "disagree": 0, "too_close_to_tell": 1}}, "PBEsol against r²SCAN": {"on_each_member's_sign": {"agree": 5, "disagree": 0}, "on_each_pair's_order": {"agree": 9, "disagree": 0, "too_close_to_tell": 1}, "mean_difference": 0.036, "mean_absolute_difference_as_percent_of_the_mean_size": 3.8, "mean_absolute_difference_in_changes_between_members_as_percent_of_their_mean_size": 8.3}, "RPBE against r²SCAN": {"on_each_member's_sign": {"agree": 5, "disagree": 0}, "on_each_pair's_order": {"agree": 10, "disagree": 0}, "mean_difference": -0.158, "mean_absolute_difference_as_percent_of_the_mean_size": 8.4, "mean_absolute_difference_in_changes_between_members_as_percent_of_their_mean_size": 3.1}}}, {"quantity": "segregation energy of the lowest state, in eV (negative where it's bound)", "methods_and_checks": ["r²SCAN forms and saddles in the DFT code, from a learned potential's search, with the other methods as single points on those structures, scaled to their own lattices. They're at 0 K, with one defect in a small periodic cell. Each activation energy counts from the lowest state in its own cell, so a boundary that binds the mover can have a higher one than the crystal and still carry more. H, B, C, N and O were made to travel only as interstitials. This sort missed its lab check, of activation energies in metals. Differences between guests in one metal were off by 0.41 eV, or 148% of their measured size. Differences between metals' self-diffusion were off by 0.50 eV, or 54% of their measured size. Most guests' measurements are of the triple product, which includes segregation, and were compared with the route's top over the guest in the perfect crystal. The median of three of our higher-energy boundaries stood for a polycrystal. Each was taken in its easiest direction, though a real polycrystal needs the harder ones too."], "members": [{"member": "Al (fcc)", "note": "For Mg in place of Al, with one Al vacancy, at the boundary: at its highest point along [-130] the two sides have sheared by 0.4 Å, which one defect couldn't do to a wide boundary, so that barrier may depend on the cell's width. For Mg as an interstitial, or on a site beside an interstitial Al atom, at the boundary: at its highest point in either direction the two sides have sheared by 0.4 Å, which one defect couldn't do to a wide boundary, so that barrier may depend on the cell's width.", "r²SCAN": -0.24, "PBEsol": -0.21, "RPBE": -0.21}, {"member": "Cu (fcc)", "note": "For Mg in place of Cu, with one Cu vacancy, at the boundary: at its highest point in either direction the two sides have sheared by 0.4 Å, which one defect couldn't do to a wide boundary, so that barrier may depend on the cell's width. For Mg in place of Cu, with one Cu vacancy, at the boundary: its highest hop along [310] moves 4 atoms at once, by 6.6 Å in all, in a cell only 8.0 Å wide, so its barrier may depend on that width. ", "r²SCAN": -0.47, "PBEsol": -0.49, "RPBE": -0.41}, {"member": "Mo (bcc)", "r²SCAN": -0.33, "PBEsol": -0.26, "RPBE": -0.3}, {"member": "Rh (fcc)", "r²SCAN": -0.42, "PBEsol": -0.49, "RPBE": -0.43}, {"member": "Ir (fcc)", "r²SCAN": -0.5, "PBEsol": -0.55, "RPBE": -0.53}], "agreement": {"margin": 0.05, "all methods": {"on_each_member's_sign": {"agree": 5, "disagree": 0}, "on_each_pair's_order": {"agree": 7, "disagree": 0, "too_close_to_tell": 3}}, "PBEsol against r²SCAN": {"on_each_member's_sign": {"agree": 5, "disagree": 0}, "on_each_pair's_order": {"agree": 7, "disagree": 0, "too_close_to_tell": 3}, "mean_difference": -0.008, "mean_absolute_difference_as_percent_of_the_mean_size": 12.2, "mean_absolute_difference_in_changes_between_members_as_percent_of_their_mean_size": 54.5}, "RPBE against r²SCAN": {"on_each_member's_sign": {"agree": 5, "disagree": 0}, "on_each_pair's_order": {"agree": 8, "disagree": 0, "too_close_to_tell": 2}, "mean_difference": 0.016, "mean_absolute_difference_as_percent_of_the_mean_size": 8.2, "mean_absolute_difference_in_changes_between_members_as_percent_of_their_mean_size": 33.3}}}, {"quantity": "activation energy in the easiest direction less the perfect crystal's, in eV", "methods_and_checks": ["r²SCAN forms and saddles in the DFT code, from a learned potential's search, with the other methods as single points on those structures, scaled to their own lattices. They're at 0 K, with one defect in a small periodic cell. Each activation energy counts from the lowest state in its own cell, so a boundary that binds the mover can have a higher one than the crystal and still carry more. H, B, C, N and O were made to travel only as interstitials. This sort missed its lab check, of activation energies in metals. Differences between guests in one metal were off by 0.41 eV, or 148% of their measured size. Differences between metals' self-diffusion were off by 0.50 eV, or 54% of their measured size. Most guests' measurements are of the triple product, which includes segregation, and were compared with the route's top over the guest in the perfect crystal. The median of three of our higher-energy boundaries stood for a polycrystal. Each was taken in its easiest direction, though a real polycrystal needs the harder ones too."], "members": [{"member": "Al (fcc)", "note": "For Mg in place of Al, with one Al vacancy, at the boundary: at its highest point along [-130] the two sides have sheared by 0.4 Å, which one defect couldn't do to a wide boundary, so that barrier may depend on the cell's width. For Mg as an interstitial, or on a site beside an interstitial Al atom, at the boundary: at its highest point in either direction the two sides have sheared by 0.4 Å, which one defect couldn't do to a wide boundary, so that barrier may depend on the cell's width.", "r²SCAN": -0.44, "PBEsol": -0.41, "RPBE": -0.33}, {"member": "Cu (fcc)", "note": "For Mg in place of Cu, with one Cu vacancy, at the boundary: at its highest point in either direction the two sides have sheared by 0.4 Å, which one defect couldn't do to a wide boundary, so that barrier may depend on the cell's width. For Mg in place of Cu, with one Cu vacancy, at the boundary: its highest hop along [310] moves 4 atoms at once, by 6.6 Å in all, in a cell only 8.0 Å wide, so its barrier may depend on that width. ", "r²SCAN": -0.95, "PBEsol": -1.0, "RPBE": -0.82}, {"member": "Mo (bcc)", "r²SCAN": -1.67, "PBEsol": -1.47, "RPBE": -1.36}, {"member": "Rh (fcc)", "r²SCAN": -1.57, "PBEsol": -1.79, "RPBE": -1.47}, {"member": "Ir (fcc)", "r²SCAN": -1.36, "PBEsol": -1.6, "RPBE": -1.28}], "agreement": {"margin": 0.05, "all methods": {"on_each_member's_sign": {"agree": 5, "disagree": 0}, "on_each_pair's_order": {"agree": 8, "disagree": 2}}, "PBEsol against r²SCAN": {"on_each_member's_sign": {"agree": 5, "disagree": 0}, "on_each_pair's_order": {"agree": 8, "disagree": 2}, "mean_difference": -0.056, "mean_absolute_difference_as_percent_of_the_mean_size": 12.4, "mean_absolute_difference_in_changes_between_members_as_percent_of_their_mean_size": 36.7}, "RPBE against r²SCAN": {"on_each_member's_sign": {"agree": 5, "disagree": 0}, "on_each_pair's_order": {"agree": 9, "disagree": 1}, "mean_difference": 0.146, "mean_absolute_difference_as_percent_of_the_mean_size": 12.2, "mean_absolute_difference_in_changes_between_members_as_percent_of_their_mean_size": 15.9}}}, {"quantity": "activation energy of that mover's dilute flux in the easiest direction less the perfect crystal's, in eV (with the segregation energy counted)", "methods_and_checks": ["r²SCAN forms and saddles in the DFT code, from a learned potential's search, with the other methods as single points on those structures, scaled to their own lattices. They're at 0 K, with one defect in a small periodic cell. Each activation energy counts from the lowest state in its own cell, so a boundary that binds the mover can have a higher one than the crystal and still carry more. H, B, C, N and O were made to travel only as interstitials. This sort missed its lab check, of activation energies in metals. Differences between guests in one metal were off by 0.41 eV, or 148% of their measured size. Differences between metals' self-diffusion were off by 0.50 eV, or 54% of their measured size. Most guests' measurements are of the triple product, which includes segregation, and were compared with the route's top over the guest in the perfect crystal. The median of three of our higher-energy boundaries stood for a polycrystal. Each was taken in its easiest direction, though a real polycrystal needs the harder ones too."], "members": [{"member": "Al (fcc)", "note": "For Mg in place of Al, with one Al vacancy, at the boundary: at its highest point along [-130] the two sides have sheared by 0.4 Å, which one defect couldn't do to a wide boundary, so that barrier may depend on the cell's width. For Mg as an interstitial, or on a site beside an interstitial Al atom, at the boundary: at its highest point in either direction the two sides have sheared by 0.4 Å, which one defect couldn't do to a wide boundary, so that barrier may depend on the cell's width.", "r²SCAN": -0.69, "PBEsol": -0.62, "RPBE": -0.55}, {"member": "Cu (fcc)", "note": "For Mg in place of Cu, with one Cu vacancy, at the boundary: at its highest point in either direction the two sides have sheared by 0.4 Å, which one defect couldn't do to a wide boundary, so that barrier may depend on the cell's width. For Mg in place of Cu, with one Cu vacancy, at the boundary: its highest hop along [310] moves 4 atoms at once, by 6.6 Å in all, in a cell only 8.0 Å wide, so its barrier may depend on that width. ", "r²SCAN": -1.42, "PBEsol": -1.49, "RPBE": -1.23}, {"member": "Mo (bcc)", "r²SCAN": -2.0, "PBEsol": -1.74, "RPBE": -1.67}, {"member": "Rh (fcc)", "r²SCAN": -1.99, "PBEsol": -2.28, "RPBE": -1.9}, {"member": "Ir (fcc)", "r²SCAN": -1.86, "PBEsol": -2.15, "RPBE": -1.8}], "agreement": {"margin": 0.05, "all methods": {"on_each_member's_sign": {"agree": 5, "disagree": 0}, "on_each_pair's_order": {"agree": 8, "disagree": 1, "too_close_to_tell": 1}}, "PBEsol against r²SCAN": {"on_each_member's_sign": {"agree": 5, "disagree": 0}, "on_each_pair's_order": {"agree": 8, "disagree": 1, "too_close_to_tell": 1}, "mean_difference": -0.064, "mean_absolute_difference_as_percent_of_the_mean_size": 12.3, "mean_absolute_difference_in_changes_between_members_as_percent_of_their_mean_size": 45.8}, "RPBE against r²SCAN": {"on_each_member's_sign": {"agree": 5, "disagree": 0}, "on_each_pair's_order": {"agree": 8, "disagree": 1, "too_close_to_tell": 1}, "mean_difference": 0.162, "mean_absolute_difference_as_percent_of_the_mean_size": 10.2, "mean_absolute_difference_in_changes_between_members_as_percent_of_their_mean_size": 20.1}}}]}